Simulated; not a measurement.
{"material": "R-3m As(0001) on P3₂21 SiO₂(01-11)", "family": "metals on semiconductors and insulators", "design": {"substrate": "SiO2", "film": "As", "fit": 1}, "method": "One abrupt interface between two stoichiometric slabs in vacuum, at 0 K, with the film strained to the substrate. Indices are on the axes of each space group's standard setting. Each crystal was relaxed beforehand in r²SCAN+rVV10 in VASP. The learned potential PET-MAD ranked its faces and endings, and with D3 chose the arrangement, and but for magnetic metals and some other magnets set the film's thinning and inner displacements and each slab's far face, which DFT holds as they are. r²SCAN+rVV10 in our DFT code (PAW, 480 eV, dipole correction) relaxed up to 6 Å on each side of the interface, and the same atoms of each slab alone, for up to three pairs of endings. The values are those of the pair with the highest work of separation less the cost of its two cuts, which is the potential's. That pair's bare substrate is then looked up in a table, made once beforehand, of the slabs that this library's calculations relaxed for the same cut of that face. The lowest in the same cell and on the same k-mesh is taken, unless one on another mesh, or in a smaller cell that tiles this one, is clearly lower. Any with more paired anions is passed over. The table's slab is run as it stands, in this cell and on this k-mesh, and here it's 0.73 J/m² lower than the search's own. So the work of separation, the substrate's bare levels and the dipole are that slab's. The bare film is the search's own, and may not be its lowest. The film is then joined to that slab again, as it is wherever under 0.5 J/m² of work is left. On that build the new cell ends 0.33 J/m² below the first, so it's reported, and its positions from the learned potential are that placing's. The single points of both bare slabs are then that build's too, as are the bulk runs that line the slabs up. HSE06's edges are from an earlier build, and keep the places that they have there against the middle of r²SCAN+rVV10's gap. Band edges are those of the unstrained bulk crystals in HSE06, plus any spin–orbit shift, lined up by the atoms' potentials in each slab's middle, and followed to the interface along any field there.", "check_against_measurements": {"summary": "The barriers were compared with published measurements on 249 pairs, whatever face was measured and with a pair's two barriers related by its measured gap, and were 0.45 eV off for electrons and 0.53 for holes (root mean square), with the largest misses on wide gaps. Their differences between two substrates under one metal beat predicting none, though for electrons only narrowly without the gaps of over 5 eV, but those between two metals on one substrate didn't: they were 0.44 eV off against 0.38, though 70% of those measured at 0.2 eV or more had the right sign. The works were compared with those of 62 pairs, mostly from liquid drops on ceramics or glass and then raised by 28% (the median by which the solid metals' calculated surface energies exceed their liquids' measured surface tensions), and were 0.76 J/m² too high on average, most of all on nitrides, SiC and diamond, and their differences were worse than predicting none (1.04 against 0.54 J/m²). The dipole is unchecked. Where two metals' barriers were calculated to differ by 0.65 eV or more, the measured difference was typically a third of that, so a ranking of metals is the calculation's, and may not hold in real contacts. The 25 electron barriers that were calculated at 0.6 eV or less, with 1.5 eV or more for holes, were 0.5 eV too low on average. About a fifth of the library was added after this comparison: most of its magnets, ordered alloys and semimetals, every crystal of over 24 atoms, and those with Pr, Nd or a noble gas. Eleven electron barriers with those metals, seven of them Cr's, were then 0.77 eV off, or 0.43 without Cr on BN, which was 2.2 eV too low. Three more were stopped unfinished.", "properties": {"electron barrier": {"bar": "missed, with an error in a change of substrate of 0.63 eV, against a bar of 0.40 and 1.31 for predicting no change", "least_change_taken_as_resolved": "0.65 eV"}, "hole barrier": {"bar": "missed, with an error in a change of substrate of 0.80 eV, against a bar of 0.40 and 1.71 for predicting no change", "least_change_taken_as_resolved": "0.8 eV"}}, "failed": {"a barrier's change between two metals on one substrate": "an error of 0.44 eV, against a bar of 0.40 and 0.38 for predicting no change", "work of separation": "an error in a change of 1.04 J/m², against a bar of 0.45 and 0.54 for predicting no change"}}, "known_limit": "Against measurements of liquid metals on crystals with a gap, this method's works of separation did worse than predicting no change. They are those of ideal, clean faces, and can be many times the measured ones, above all on diamond, SiC and nitrides.", "warnings": ["Nothing tests how far the two crystals would react in time, or whether this interface could be grown. Other faces, endings or oxygen contents can give very different values."], "caution": "Some of these results are doubtful; see the notes after them.", "substrate": {"formula": "SiO2", "space_group": "P3_221", "lattice_lengths_A": [4.874, 4.874, 5.383], "face": "(01-11)", "cells_in_the_ending": 1, "outer_planes_before_relaxing": "O, SiO at 0.9 Å, SiO₂ at 1.3 Å, SiO at 1.7 Å", "on_the_relaxed_bare_face": "each element's outermost atom lies at a depth of 0.0 Å for O and 0.9 Å for Si", "hse06_gap_eV": 7.86, "r2scan_rvv10_gap_without_spin_orbit_coupling_eV": 6.59, "spin_orbit_coupling_included": false, "bare_ionisation_energy_eV": 9.19, "bare_electron_affinity_eV": 1.33}, "film": {"formula": "As", "space_group": "R-3m", "lattice_lengths_A": [3.765, 3.765, 10.711], "face": "(0001)", "cells_in_the_ending": 1, "outer_planes_before_relaxing": "As, As at 1.3 Å", "note": "The lattice lengths are the unstrained crystal's, and the bare levels the strained film's.", "bare_work_function_eV": 4.68}, "fit": "8 cells of As(0001) on 3 of SiO₂(01-11), with [14-50] along [10-1-1], in 100.0 Å² and 226 atoms; the film is strained by +4.9% and −2.9% in the plane and −1.9% along its normal", "values": {"electron_barrier_eV": 3.13, "hole_barrier_eV": 4.74, "work_of_separation_J_per_m2": 0.23, "shortest_distance_across_A": 3.19, "interface_dipole_eV": 0.22}, "standard_errors": {"electron_barrier_eV": 0.11, "hole_barrier_eV": 0.11, "interface_dipole_eV": 0.11}, "definitions": {"electron_barrier_eV": "The substrate's conduction edge less the Fermi level.", "hole_barrier_eV": "The Fermi level less the substrate's valence edge.", "work_of_separation_J_per_m2": "The energy to part the interface into two relaxed slabs, with the film still strained.", "shortest_distance_across_A": "The shortest distance between an atom of the substrate and one of the film.", "interface_dipole_eV": "How far joining raises the film's levels against the substrate's, from where a common vacuum level puts them.", "standard_errors": "Rough allowances for tied endings, a field in a slab, charge in r²SCAN's bands or a semimetal's gap on the k-mesh. They aren't statistical, and leave out the method's own error."}, "search": ["the learned potential PET-MAD, with D3's dispersion, relaxed 32 placings, and has a work of separation of 0.71 J/m² for the first joined cell, against its own bare slabs", "SiO₂ ends, before relaxing and in one cell of its face, in O, SiO at 0.9 Å, SiO₂ at 1.3 Å, SiO at 1.7 Å", "As ends, before relaxing and in one cell of its face, in As, As at 1.3 Å"], "other_endings": [], "bonding": "shortest distance across 3.19 Å (As–O, the film's atom first); contacts within 1.17 times their covalent radii and 0.7 Å of both atoms' shortest: none", "structure": {"cell_A": [[7.311, 6.84, 0.0], [-7.311, 6.84, 0.0], [0.0, 0.0, 48.0]], "symbols": "O Si O O Si O O Si O O Si O O Si O O Si O O Si O O Si O O Si O O Si O O Si O O Si O O Si O O Si O O Si O O Si O O Si O O Si O O Si O O Si O O Si O O Si O O Si O O Si O O Si O O Si O O Si O O Si O O Si O O Si O O Si O O Si O O Si O O Si O O Si O O Si O O Si O O Si O O Si O O Si O O Si O O Si O O Si O O Si O O Si O O Si O O Si O O Si O O Si O O Si O O Si O O Si O O Si O O Si O As As As As As As As As As As As As As As As As As As As As As As As As As As As As As As As As As As As As As As As As As As As As As As As As As As As As As As As As As As As As As As As As", "substrate_atoms": 162, "positions_from_the_learned_potential_A": [[1.11, 12.32, 7.4], [1.37, 7.4, 9.37], [-0.63, 10.31, 8.2], [2.32, 8.46, 8.67], [0.29, 11.66, 8.52], [-0.13, 7.83, 9.22], [-3.23, 5.86, 9.31], [-1.13, 9.11, 9.09], [1.14, 11.15, 9.88], [-1.34, 9.55, 10.65], [1.16, 11.54, 11.41], [1.71, 7.68, 11.32], [-5.16, 5.97, 11.69], [2.61, 9.08, 11.84], [-0.26, 11.98, 12.04], [1.58, 10.23, 12.27], [-3.71, 6.33, 12.26], [-1.33, 8.76, 13.1], [-3.77, 6.65, 13.84], [-1.31, 9.02, 14.69], [1.67, 11.96, 14.84], [-0.35, 10.28, 15.01], [-4.7, 6.4, 15.13], [2.09, 9.36, 15.24], [-0.76, 7.69, 15.41], [1.13, 10.62, 15.56], [-3.77, 6.16, 16.42], [1.11, 10.88, 17.16], [-3.74, 6.42, 18.01], [-0.76, 9.35, 18.16], [2.09, 7.68, 18.33], [0.17, 10.64, 18.45], [-5.22, 6.76, 18.56], [-3.2, 5.08, 18.74], [-1.31, 8.02, 18.88], [1.11, 10.39, 19.74], [-1.33, 8.28, 20.48], [1.13, 10.74, 21.32], [-3.11, 6.82, 21.84], [-5.22, 5.19, 21.59], [2.7, 8.14, 21.84], [-0.39, 11.05, 21.77], [1.73, 9.41, 22.03], [-3.77, 5.42, 22.28], [-1.11, 8.11, 23.08], [-3.99, 5.44, 23.91], [-1.28, 8.17, 24.69], [1.02, 11.05, 23.98], [-0.33, 9.27, 25.41], [-5.32, 5.25, 24.83], [2.06, 8.59, 24.98], [-5.88, 6.69, 25.28], [1.14, 9.9, 25.16], [1.96, 11.01, 26.1], [3.54, 5.48, 7.4], [-3.5, 7.4, 9.37], [1.81, 3.47, 8.2], [-2.55, 8.46, 8.67], [2.73, 4.82, 8.52], [-5.01, 7.83, 9.22], [-0.79, 12.7, 9.31], [1.31, 2.27, 9.09], [3.58, 4.31, 9.88], [1.1, 2.71, 10.65], [3.59, 4.7, 11.41], [-3.16, 7.68, 11.32], [4.59, 5.97, 11.69], [-2.26, 9.08, 11.84], [2.18, 5.14, 12.04], [-3.29, 10.23, 12.27], [6.03, 6.33, 12.26], [1.11, 1.92, 13.1], [5.98, 6.65, 13.84], [1.13, 2.18, 14.69], [4.11, 5.11, 14.84], [2.09, 3.44, 15.01], [5.05, 6.4, 15.13], [-2.78, 9.36, 15.24], [-5.64, 7.69, 15.41], [3.57, 3.78, 15.56], [5.98, 6.16, 16.42], [3.54, 4.04, 17.16], [6.01, 6.42, 18.01], [1.67, 2.51, 18.16], [-2.78, 7.68, 18.33], [2.61, 3.8, 18.45], [4.53, 6.76, 18.56], [-0.76, 11.93, 18.74], [1.13, 1.18, 18.88], [3.54, 3.55, 19.74], [1.11, 1.44, 20.48], [3.57, 3.9, 21.32], [6.64, 6.82, 21.84], [4.53, 5.19, 21.59], [-2.18, 8.14, 21.84], [2.05, 4.21, 21.77], [-3.15, 9.41, 22.03], [-1.33, 12.26, 22.28], [1.33, 1.27, 23.08], [5.76, 5.44, 23.91], [1.16, 1.33, 24.69], [3.45, 4.21, 23.98], [2.11, 2.43, 25.41], [4.43, 5.25, 24.83], [-2.81, 8.59, 24.98], [3.87, 6.69, 25.28], [-3.74, 9.9, 25.16], [4.4, 4.17, 26.1], [-1.33, 5.48, 7.4], [6.24, 7.4, 9.37], [-3.07, 3.47, 8.2], [-0.11, 1.62, 8.67], [-2.14, 4.82, 8.52], [4.74, 7.83, 9.22], [1.65, 5.86, 9.31], [3.75, 9.11, 9.09], [-1.29, 4.31, 9.88], [3.54, 9.55, 10.65], [-1.28, 4.7, 11.41], [-0.72, 0.84, 11.32], [-0.29, 5.97, 11.69], [0.17, 2.24, 11.84], [-2.69, 5.14, 12.04], [-0.86, 3.39, 12.27], [1.16, 6.33, 12.26], [3.54, 8.76, 13.1], [1.11, 6.65, 13.84], [3.57, 9.02, 14.69], [-0.76, 5.11, 14.84], [-2.78, 3.44, 15.01], [0.17, 6.4, 15.13], [-0.35, 2.52, 15.24], [4.11, 7.69, 15.41], [-1.31, 3.78, 15.56], [1.11, 6.16, 16.42], [-1.33, 4.04, 17.16], [1.13, 6.42, 18.01], [4.11, 9.35, 18.16], [-0.35, 0.84, 18.33], [-2.26, 3.8, 18.45], [-0.35, 6.76, 18.56], [1.67, 5.08, 18.74], [3.57, 8.02, 18.88], [-1.33, 3.55, 19.74], [3.54, 8.28, 20.48], [-1.3, 3.9, 21.32], [1.77, 6.82, 21.84], [-0.35, 5.19, 21.59], [0.26, 1.3, 21.84], [-2.83, 4.21, 21.77], [-0.71, 2.57, 22.03], [1.1, 5.42, 22.28], [3.77, 8.11, 23.08], [0.88, 5.44, 23.91], [3.59, 8.17, 24.69], [-1.42, 4.21, 23.98], [4.55, 9.27, 25.41], [-0.45, 5.25, 24.83], [-0.37, 1.75, 24.98], [-1.01, 6.69, 25.28], [-1.3, 3.06, 25.16], [-0.48, 4.17, 26.1], [0.16, 0.97, 40.6], [1.99, 2.12, 39.32], [-3.5, 10.25, 37.06], [0.16, 1.15, 35.8], [1.98, 2.3, 33.56], [-3.5, 10.28, 32.3], [0.15, 1.36, 30.02], [1.98, 2.49, 28.75], [1.98, 4.39, 40.6], [3.81, 5.54, 39.32], [5.64, 6.83, 37.06], [1.98, 4.57, 35.8], [3.81, 5.72, 33.56], [5.64, 6.86, 32.3], [1.98, 4.78, 30.02], [3.81, 5.91, 28.75], [3.81, 7.81, 40.6], [-1.67, 2.12, 39.32], [0.16, 3.41, 37.06], [3.81, 7.99, 35.8], [-1.67, 2.3, 33.56], [0.15, 3.44, 32.3], [3.81, 8.2, 30.02], [-1.67, 2.49, 28.75], [-1.67, 4.39, 40.6], [0.16, 5.54, 39.32], [1.98, 6.83, 37.06], [-1.67, 4.57, 35.8], [0.15, 5.72, 33.56], [1.98, 6.86, 32.3], [-1.67, 4.78, 30.02], [0.15, 5.91, 28.75], [0.16, 7.81, 40.6], [1.99, 8.96, 39.32], [-3.5, 3.41, 37.06], [0.16, 7.99, 35.8], [1.98, 9.14, 33.56], [-3.5, 3.44, 32.3], [0.16, 8.2, 30.02], [1.98, 9.33, 28.75], [1.98, 11.23, 40.6], [-3.5, 5.54, 39.32], [-1.67, 6.83, 37.06], [1.98, 11.41, 35.8], [-3.5, 5.72, 33.56], [-1.67, 6.86, 32.3], [1.98, 11.62, 30.02], [-3.5, 5.91, 28.75], [-3.5, 7.81, 40.6], [-1.67, 8.96, 39.32], [0.16, 10.25, 37.06], [-3.5, 7.99, 35.8], [-1.67, 9.14, 33.56], [0.15, 10.28, 32.3], [-3.5, 8.2, 30.02], [-1.67, 9.33, 28.75], [-1.67, 11.23, 40.6], [0.16, 12.38, 39.32], [-5.33, 6.83, 37.06], [-1.67, 11.41, 35.8], [0.15, 12.56, 33.56], [-5.33, 6.86, 32.3], [-1.67, 11.62, 30.02], [0.15, 12.75, 28.75]], "relaxed_positions_A": [[1.11, 12.32, 7.4], [1.37, 7.4, 9.37], [-0.63, 10.31, 8.2], [2.32, 8.46, 8.67], [0.29, 11.66, 8.52], [-0.13, 7.83, 9.22], [-3.23, 5.86, 9.31], [-1.13, 9.11, 9.09], [1.14, 11.15, 9.88], [-1.34, 9.55, 10.65], [1.16, 11.54, 11.41], [1.71, 7.68, 11.32], [-5.16, 5.97, 11.69], [2.61, 9.08, 11.84], [-0.26, 11.98, 12.04], [1.58, 10.23, 12.27], [-3.71, 6.33, 12.26], [-1.33, 8.76, 13.1], [-3.77, 6.65, 13.84], [-1.31, 9.02, 14.69], [1.67, 11.96, 14.84], [-0.35, 10.28, 15.01], [-4.7, 6.4, 15.13], [2.09, 9.36, 15.24], [-0.76, 7.69, 15.41], [1.13, 10.62, 15.56], [-3.77, 6.16, 16.42], [1.11, 10.88, 17.16], [-3.74, 6.42, 18.01], [-0.76, 9.35, 18.16], [2.09, 7.68, 18.33], [0.17, 10.64, 18.45], [-5.22, 6.76, 18.56], [-3.2, 5.08, 18.74], [-1.31, 8.02, 18.88], [1.11, 10.39, 19.74], [-1.33, 8.28, 20.48], [1.13, 10.74, 21.33], [-3.1, 6.81, 21.83], [-5.22, 5.19, 21.58], [2.7, 8.14, 21.84], [-0.39, 11.05, 21.77], [1.73, 9.41, 22.03], [-3.77, 5.42, 22.28], [-1.11, 8.1, 23.08], [-3.99, 5.46, 23.91], [-1.28, 8.17, 24.69], [1.02, 11.06, 23.98], [-0.33, 9.28, 25.4], [-5.31, 5.26, 24.83], [2.05, 8.59, 24.96], [-5.87, 6.7, 25.28], [1.14, 9.9, 25.16], [1.98, 11.02, 26.09], [3.54, 5.48, 7.4], [-3.5, 7.4, 9.37], [1.81, 3.47, 8.2], [-2.55, 8.46, 8.67], [2.73, 4.82, 8.52], [-5.01, 7.83, 9.22], [-0.79, 12.7, 9.31], [1.31, 2.27, 9.09], [3.58, 4.31, 9.88], [1.1, 2.71, 10.65], [3.59, 4.7, 11.41], [-3.16, 7.68, 11.32], [4.59, 5.97, 11.69], [-2.26, 9.08, 11.84], [2.18, 5.14, 12.04], [-3.29, 10.23, 12.27], [6.03, 6.33, 12.26], [1.11, 1.92, 13.1], [5.98, 6.65, 13.84], [1.13, 2.18, 14.69], [4.11, 5.11, 14.84], [2.09, 3.44, 15.01], [5.05, 6.4, 15.13], [-2.78, 9.36, 15.24], [-5.64, 7.69, 15.41], [3.57, 3.78, 15.56], [5.98, 6.16, 16.42], [3.54, 4.04, 17.16], [6.01, 6.42, 18.01], [1.67, 2.51, 18.16], [-2.78, 7.68, 18.33], [2.61, 3.8, 18.45], [4.53, 6.76, 18.56], [-0.76, 11.93, 18.74], [1.13, 1.18, 18.88], [3.54, 3.55, 19.74], [1.11, 1.44, 20.48], [3.57, 3.9, 21.33], [6.63, 6.81, 21.82], [4.53, 5.19, 21.58], [-2.17, 8.14, 21.84], [2.04, 4.21, 21.77], [-3.15, 9.41, 22.02], [-1.33, 12.26, 22.28], [1.32, 1.25, 23.07], [5.76, 5.46, 23.91], [1.15, 1.33, 24.68], [3.47, 4.22, 23.97], [2.1, 2.45, 25.36], [4.43, 5.26, 24.83], [-2.82, 8.59, 24.97], [3.86, 6.69, 25.27], [-3.74, 9.9, 25.14], [4.4, 4.17, 26.09], [-1.33, 5.48, 7.4], [6.24, 7.4, 9.37], [-3.07, 3.47, 8.2], [-0.11, 1.62, 8.67], [-2.14, 4.82, 8.52], [4.74, 7.83, 9.22], [1.65, 5.86, 9.31], [3.75, 9.11, 9.09], [-1.29, 4.31, 9.88], [3.54, 9.55, 10.65], [-1.28, 4.7, 11.41], [-0.72, 0.84, 11.32], [-0.29, 5.97, 11.69], [0.17, 2.24, 11.84], [-2.69, 5.14, 12.04], [-0.86, 3.39, 12.27], [1.16, 6.33, 12.26], [3.54, 8.76, 13.1], [1.11, 6.65, 13.84], [3.57, 9.02, 14.69], [-0.76, 5.11, 14.84], [-2.78, 3.44, 15.01], [0.17, 6.4, 15.13], [-0.35, 2.52, 15.24], [4.11, 7.69, 15.41], [-1.31, 3.78, 15.56], [1.11, 6.16, 16.42], [-1.33, 4.04, 17.16], [1.13, 6.42, 18.01], [4.11, 9.35, 18.16], [-0.35, 0.84, 18.33], [-2.26, 3.8, 18.45], [-0.35, 6.76, 18.56], [1.67, 5.08, 18.74], [3.57, 8.02, 18.88], [-1.33, 3.55, 19.74], [3.54, 8.28, 20.48], [-1.3, 3.9, 21.33], [1.77, 6.81, 21.83], [-0.35, 5.19, 21.58], [0.25, 1.29, 21.84], [-2.83, 4.21, 21.77], [-0.71, 2.57, 22.03], [1.1, 5.42, 22.29], [3.77, 8.1, 23.07], [0.88, 5.45, 23.91], [3.59, 8.17, 24.68], [-1.42, 4.21, 23.99], [4.53, 9.28, 25.4], [-0.44, 5.25, 24.84], [-0.38, 1.74, 24.98], [-1.01, 6.69, 25.28], [-1.3, 3.05, 25.18], [-0.46, 4.17, 26.11], [0.16, 0.95, 40.59], [1.99, 2.1, 39.31], [-3.5, 10.23, 37.05], [0.15, 1.13, 35.79], [1.98, 2.28, 33.55], [-3.5, 10.25, 32.29], [0.16, 1.36, 30.01], [1.99, 2.51, 28.76], [1.98, 4.37, 40.59], [3.81, 5.52, 39.31], [5.64, 6.81, 37.05], [1.98, 4.55, 35.79], [3.81, 5.7, 33.55], [5.64, 6.83, 32.29], [1.98, 4.8, 30.04], [3.8, 5.94, 28.77], [3.81, 7.79, 40.59], [-1.67, 2.1, 39.31], [0.16, 3.39, 37.05], [3.81, 7.97, 35.79], [-1.67, 2.28, 33.55], [0.15, 3.41, 32.29], [3.81, 8.2, 30.05], [-1.68, 2.48, 28.75], [-1.67, 4.37, 40.59], [0.16, 5.52, 39.31], [1.98, 6.81, 37.05], [-1.67, 4.55, 35.79], [0.15, 5.7, 33.55], [1.98, 6.84, 32.29], [-1.68, 4.8, 29.99], [0.17, 5.96, 28.76], [0.16, 7.79, 40.59], [1.99, 8.94, 39.31], [-3.5, 3.39, 37.05], [0.15, 7.97, 35.79], [1.98, 9.12, 33.55], [-3.5, 3.41, 32.29], [0.15, 8.2, 30.08], [1.97, 9.29, 28.77], [1.98, 11.21, 40.59], [-3.5, 5.52, 39.31], [-1.67, 6.81, 37.05], [1.98, 11.39, 35.79], [-3.5, 5.7, 33.55], [-1.67, 6.84, 32.29], [1.98, 11.63, 29.97], [-3.5, 5.93, 28.71], [-3.5, 7.79, 40.59], [-1.67, 8.94, 39.31], [0.16, 10.23, 37.05], [-3.5, 7.97, 35.79], [-1.67, 9.12, 33.55], [0.15, 10.26, 32.3], [-3.5, 8.2, 30.03], [-1.66, 9.32, 28.76], [-1.67, 11.21, 40.59], [0.16, 12.36, 39.31], [-5.33, 6.81, 37.05], [-1.67, 11.39, 35.79], [0.15, 12.54, 33.55], [-5.33, 6.83, 32.29], [-1.67, 11.63, 30.02], [0.14, 12.76, 28.72]], "largest_force_eV_per_A": 0.046}, "notes_on_the_results": {"warnings": ["The slab of SiO₂ carries a field, by which its levels are put 0.72 eV higher at the interface than in its middle. The values are less sure for that.", "Alone, the slab of SiO₂ has states deep in its gap, as a face that isn't fully reconstructed does. Its bare levels, the dipole and the work may therefore be far from a real surface's, and so may the line-up where the crystals hardly bond.", "The joined cell has rearranged, moving an atom of O in SiO₂ by 1.9 Å, and another search could end elsewhere.", "Alone, the slab of SiO₂ has rearranged, moving an atom of O by 1.9 Å, much as in the joined cell. Its bare levels are that slab's, and the work is measured against it.", "The comparison with measurements had each search's own bare slabs and joined cell, so it doesn't test a work that is found this way."]}, "run_times": ["structure search with the learned potential PET-MAD and D3 (226 atoms): 1,270 s on 16 vCPUs (AMD EPYC).", "r²SCAN+rVV10 potentials and edges of a bulk crystal in our DFT code (9 atoms): 8 s on 16 vCPUs (AMD EPYC).", "HSE06 band edges of a bulk crystal in our DFT code (9 atoms): 16 s on 16 vCPUs (AMD EPYC).", "r²SCAN+rVV10 relaxation of a slab in our DFT code, 3 runs (64 to 226 atoms): 247 to 1,153 s each on 16 vCPUs (AMD EPYC, Intel Xeon).", "r²SCAN+rVV10 single point of a slab in our DFT code (226 atoms): 390 s on 60 vCPUs (AMD EPYC).", "r²SCAN+rVV10 single point of a slab in our DFT code, 2 runs (64 to 162 atoms): 74 to 149 s each on 16 vCPUs (AMD EPYC).", "r²SCAN+rVV10 single point of the table's slab in our DFT code (162 atoms): 170 s on 16 vCPUs (Intel Xeon).", "r²SCAN+rVV10 single point of a slab in our DFT code, 2 runs (226 atoms): 185 to 982 s each on 32 vCPUs (AMD EPYC, Intel Xeon).", "r²SCAN+rVV10 single point of a slab in our DFT code (162 atoms): 65 s on 16 vCPUs (AMD EPYC).", "r²SCAN+rVV10 single point of a slab in our DFT code (64 atoms): 284 s on 8 vCPUs (Intel Xeon).", "potentials and band edges of a bulk crystal in our DFT code, in r²SCAN+rVV10 (9 atoms): 6 s on 16 vCPUs (Intel Xeon).", "search of a film's placings with the learned potential PET-MAD and D3 (226 atoms): 136 s on 16 vCPUs (Intel Xeon).", "r²SCAN+rVV10 relaxation of a slab in our DFT code (226 atoms): 516 s on 16 vCPUs (Intel Xeon).", "HSE06 band edges of SiO₂, at listed points and over the zone, in our DFT code (9 atoms): 8 s on 16 vCPUs (AMD EPYC)."]}